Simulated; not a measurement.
{"title": "Diffusion of Li through WSi₂, as an interstitial", "series": ["Guests in WSi₂, between the sites", "Li in silicides, between the sites"], "method": "Plane-wave PAW DFT in our DFT code, in a neutral periodic cell of the ideal crystal, of fixed size, at 0 K, with no zero-point energy or spin–orbit coupling. The learned potential PET-OMat-S 1.0 proposed starting structures, and gives none of the values. r²SCAN relaxed them with quicker settings: a 2×2×2 k-mesh, a smearing of 0.2 eV, coarser grids, larger cores for a host's late metals, and plane waves that fade out around 390 eV. r²SCAN's energies are single points at those structures, on a 5×5×5 mesh (interpolated from a coarser one) with that cutoff at 390 eV and a search for lower electronic and magnetic states, and are extrapolated from a smearing of 0.1 eV to none. PBEsol, RPBE and optB86b-vdW gave single points on the coarse mesh, with spin only where r²SCAN has moments and with those structures stretched to each one's own lattice, and take r²SCAN's correction for the mesh.", "search": "The potential found 9 forms and tried 103 paths between them. r²SCAN then made 21 relaxations, screened the saddles that could matter by single points, and made 12 climbing-image elastic bands, from bent starts. No saddle's vibrations were calculated. The search lets the guest push out a host atom that stays near, but adds no other defect to the ideal crystal. This is diffusion through the perfect lattice, while in a real film grain boundaries are often much faster.", "definitions": "The migration barrier is the highest saddle of the lowest path found on which the guest can travel without end, over the defect's lowest form. The highest saddle over the guest's own element is the solution energy plus the barrier. The guest comes from body-centred cubic Li. A relaxation volume is by how much the defect would swell the crystal at a fixed shape (which the bulk modulus also assumes), and directions are on the conventional cell's three axes.", "known_errors": "Interstitials' barriers in compounds haven't been checked against measurements. In tests, a final mesh 1.6 times as dense moved 9 barriers by 0.01 eV on average (0.4% of their size, and 0.03 eV at most), and 21 vacancies' formation energies by 0.03 eV on average (1.4% of their size, and 0.13 eV at most). Cells of twice the size moved 14 barriers by 0.09 eV on average (3.0% of their size, and 0.39 eV at most), and 12 vacancies' formation energies by 0.07 eV on average (2.3% of their size, and 0.29 eV at most). VASP in our DFT code's place moved 7 barriers by 0.01 eV on average (0.3% of their size, and 0.02 eV at most), and 4 vacancies' formation energies by 0.01 eV on average (0.3% of their size, and 0.02 eV at most). The search can miss a lower path or form. Of 53 routes that a test searched again, twice as hard and with other potentials, 4 ended with a saddle or a resting form over 0.1 eV lower, and 2 with one that much higher, by up to 23% of the barrier. ", "host": {"name": "WSi₂", "structure": "tetragonal MoSi₂ type", "space_group": "I4/mmm (139)", "r²SCAN lattice constants, Å": [3.212, 3.212, 7.804], "r²SCAN bulk modulus, GPa": 234, "supercell": "192 sites, at least 15.03 Å from their images", "formation energy, eV per atom": {"r²SCAN": -0.31, "PBEsol": -0.45, "RPBE": -0.3, "optB86b-vdW": -0.31}, "r²SCAN mean Bader charges, e": {"W": 0.09, "Si": -0.04}, "r²SCAN chemical potentials, in eV from the pure elements'": {"W-rich": {"W": 0.0, "Si": -0.47}, "Si-rich": {"W": -0.94, "Si": 0.0}}}, "values": {"migration barrier, eV": {"r²SCAN": 2.31, "PBEsol": 2.26, "RPBE": 2.12, "optB86b-vdW": 2.16}, "solution energy, eV": {"r²SCAN": 3.61, "PBEsol": 3.52, "RPBE": 3.53, "optB86b-vdW": 3.41}, "highest saddle over the guest's own element, eV": {"r²SCAN": 5.92, "PBEsol": 5.78, "RPBE": 5.66, "optB86b-vdW": 5.57}, "directions": "That barrier is for travel within the (0 0 1) plane or any equivalent.", "migration barrier in all three dimensions (an upper bound), eV": {"r²SCAN": 3.31, "PBEsol": 3.11, "RPBE": 2.99, "optB86b-vdW": 3.02}, "agreement": "r²SCAN, PBEsol, RPBE and optB86b-vdW put the migration barrier from 2.12 to 2.31 eV, a spread of 8% of r²SCAN's value."}, "rates": {"about": "Each is log₁₀ of a rate in s⁻¹, as ν exp(−E/kT) with that functional's energy. ν is 18 THz, the frequency in a sine-shaped well of the limiting hop's r²SCAN height, length and mass. That leaves out the entropy and the number of equivalent hops, which can add two or more decades, and an error of 0.1 eV is 0.75 decades at 400 °C.", "one interstitial's passages over the highest saddle": {"100 °C": {"r²SCAN": -17.9, "PBEsol": -17.3, "RPBE": -15.4, "optB86b-vdW": -15.9}, "400 °C": {"r²SCAN": -4.0, "PBEsol": -3.7, "RPBE": -2.7, "optB86b-vdW": -2.9}, "800 °C": {"r²SCAN": 2.4, "PBEsol": 2.6, "RPBE": 3.3, "optB86b-vdW": 3.1}}}, "the lowest form, in r²SCAN": {"form": "The guest lies off the sites, 1.74 Å from the nearest.", "guest's nearest atoms' distances, Å": {"Si": [2.0, 2.0, 2.0, 2.0], "W": [2.53, 2.53, 2.53, 2.53]}, "guest's Bader charge, e": 0.72, "guest's Bader volume, Å³": 2.1, "guest's moment, μB": 0.0, "relaxation volume, Å³": 10.3, "atoms around the guest (x y z from it, Å)": "Si 0.00 1.87 -0.73; Si 0.00 -1.87 -0.72; Si -1.87 0.00 0.73; Si 1.87 0.00 0.73; W -1.62 0.00 -1.94; W 1.62 0.00 -1.94; W 0.00 1.62 1.94; W 0.00 -1.62 1.94"}, "the highest saddle, in r²SCAN": {"on a hop in which": "the guest moves 2.27 Å", "guest's nearest atoms' distances, Å": {"Si": [1.86, 1.95], "W": [2.16]}, "guest's Bader charge, e": 0.76, "guest's Bader volume, Å³": 2.2, "guest's moment, μB": 0.0, "relaxation volume, Å³": 13.9, "atoms around the guest (x y z from it, Å)": "Si -1.31 -1.31 -0.18; Si 1.05 1.05 1.26; W 0.95 0.94 -1.70; Si -0.76 2.39 -0.28; Si 2.39 -0.76 -0.28; W -0.83 -0.83 2.34; Si -2.39 0.81 1.07; Si 0.81 -2.39 1.07; W -2.37 0.75 -1.53; W 0.75 -2.37 -1.53; Si -0.76 -0.76 -2.81; W -0.79 2.42 2.36; W 2.42 -0.79 2.36"}, "path": {"about": "Energies here are r²SCAN's with the quicker settings, over form A, which is the lowest with the final ones. These hops can be repeated without end, and each round advances the guest by 2.27 Å along [1 -1 0] on average.", "forms": {"A": {"energy, eV": 0.0, "form": "The guest lies off the sites, 1.74 Å from the nearest."}}, "hops": [{"from": "A", "to": "A", "in which": "the guest moves 2.27 Å", "top, eV": 2.3}]}, "run_times": ["r²SCAN relaxation of the perfect supercell, in our DFT code (192 atoms): 130 s on 16 vCPUs (AMD EPYC).", "r²SCAN single points at the full cutoff, on the fine mesh with a search for lower electronic states, and on the coarse mesh, in our DFT code, 5 runs (192 to 193 atoms): 634 to 2,137 s each on 32 vCPUs (AMD EPYC, Intel Xeon).", "single points in PBEsol, RPBE, optB86b-vdW, in our DFT code, 2 runs (192 to 193 atoms): 189 to 4,055 s each on 8 vCPUs (AMD EPYC, Intel Xeon).", "relaxations of a reference crystal or molecule in each functional, in our DFT code, 8 runs (1 to 8 atoms): 4 to 53 s each on 8 vCPUs (AMD EPYC).", "a search for forms and paths with the learned potential PET-OMat-S 1.0, which only proposes structures (193 atoms): 9,729 s on 8 vCPUs (AMD EPYC).", "a stretch of the search for the lowest path, which is many r²SCAN relaxations and elastic bands, in our DFT code, 6 runs (193 atoms): 6 to 6,291 s each on 16 vCPUs (AMD EPYC, Intel Xeon)."]}